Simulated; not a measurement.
{"series": "Ideal strengths of zinc-blende SiC", "what_changes": "the load", "about": "These values are gathered from the members' own records, and the series may have further members that aren't given here. A pair of members is compared in the methods that have both. The methods disagree on it if two put it in opposite orders, each by more than any stated margin, and it's otherwise too close to tell if one is within that margin. Signs are counted likewise. A percentage is null where the mean size is within the margin. Agreement between methods doesn't show that they're right.", "quantities": [{"quantity": "the peak stress, in GPa", "methods_and_checks": [{"for": ["tension along [1 0 0]", "tension along [1 1 0]", "tension along [1 1 1]", "tension along [2 1 0]", "tension along [2 1 1]", "tension along [2 2 1]"], "about": "The ideal strength is the first peak of the true stress against the engineering strain, along a path that keeps the cell's periodicity and the symmetry that the load leaves. It is an upper bound for a crystal with no defects, and real ones usually fail far below it. Each functional followed its own path in VASP 6.6.1 (a patched build), but any value of HSE06's is an estimate from a single point. On the cases calculated so far, the main method missed its check against published measurements, most of them taken from abstracts or at second hand: the limit in tension should be at least the strength of the best whiskers, nanowires and sheets, and was 2.4 times that at the median of 31 axes. But it was over 10% below in 5, mostly fcc metals along [1 1 0], whose measurements are themselves doubtful. Over all, the order was right in 84% of the pairs whose measurements differ by over 30%."}, {"for": ["compression along [1 0 0]", "compression along [1 1 0]", "compression along [1 1 1]", "uniaxial strain normal to (1 0 0)", "uniaxial strain normal to (1 1 0)", "uniaxial strain normal to (1 1 1)", "biaxial tension in (1 0 0)", "biaxial tension in (1 1 0)", "biaxial tension in (1 1 1)", "hydrostatic tension"], "about": "The ideal strength is the first peak of the true stress against the engineering strain, along a path that keeps the cell's periodicity and the symmetry that the load leaves. It is an upper bound for a crystal with no defects, and real ones usually fail far below it. Each functional followed its own path in VASP 6.6.1 (a patched build), but any value of HSE06's is an estimate from a single point. Values of this sort haven't been checked against measurements."}, {"for": ["shear on (0 0 1) along [1 0 0]", "shear on (0 0 1) along [1 1 0]", "shear on (1 1 0) along [0 0 1]", "shear on (1 1 0) along [1 -1 0]", "shear on (1 1 1) along [-1 -1 2]", "shear on (1 1 1) along [1 -1 0]", "shear on (1 1 1) along [1 1 -2]"], "about": "The ideal strength is the first peak of the true stress against the engineering strain, along a path that keeps the cell's periodicity and the symmetry that the load leaves. It is an upper bound for a crystal with no defects, and real ones usually fail far below it. Each functional followed its own path in VASP 6.6.1 (a patched build), but any value of HSE06's is an estimate from a single point. On the cases calculated so far, the main method missed its check against published measurements, most of them taken from abstracts or at second hand: a crystal's lowest limit in shear differed from the stress at an indenter's first pop-in by 38% (1.9 GPa) at the median of 22 crystals, and was the higher in 12, and the order was right in 83% of the pairs whose measurements differ by over 30%."}], "members": [{"member": "tension along [1 0 0]", "r2SCAN": 98.4, "PBEsol": 92.2, "RPBE": 86.1, "HSE06": 106.6}, {"member": "tension along [1 1 0]", "r2SCAN": 57.0, "PBEsol": 53.3, "RPBE": 50.9, "HSE06": 59.3}, {"member": "tension along [1 1 1]", "r2SCAN": 48.3, "PBEsol": 48.1, "RPBE": 43.0, "HSE06": 51.3}, {"member": "tension along [2 1 0]", "r2SCAN": 61.4, "PBEsol": 57.6, "RPBE": 54.7, "HSE06": 63.9}, {"member": "tension along [2 1 1]", "r2SCAN": 50.9, "PBEsol": 50.7, "RPBE": 45.8, "HSE06": 53.9}, {"member": "tension along [2 2 1]", "r2SCAN": 49.4, "PBEsol": 49.2, "RPBE": 44.3, "HSE06": 52.4}, {"member": "compression along [1 0 0]", "note": "In r²SCAN there is no peak. The stress hadn't clearly fallen at a strain of 30.0%, where the path was ended. Its highest was 59.7 GPa. In PBEsol there is no peak. The stress hadn't clearly fallen at a strain of 30.0%, where the path was ended. Its highest was 45.8 GPa. In RPBE there is no peak. The stress hadn't clearly fallen at a strain of 30.0%, where the path was ended. Its highest was 48.3 GPa."}, {"member": "compression along [1 1 0]", "note": "In r²SCAN the path becomes unstable at about 13.7% strain and 97.9 GPa, which is 69% of its highest stress, by a long elastic wave that runs along about (0, 0, 1) in x, y and z and moves the atoms along (0, 1, 0). Beyond that the crystal would leave this path. It may fail there, or turn into a less symmetric form that carries more, which wasn't followed.", "r2SCAN": 142.2, "PBEsol": 118.7, "RPBE": 120.3, "HSE06": 147.0}, {"member": "compression along [1 1 1]", "r2SCAN": 136.7, "PBEsol": 114.5, "RPBE": 115.8, "HSE06": 139.9}, {"member": "shear on (0 0 1) along [1 0 0]", "r2SCAN": 67.6, "PBEsol": 60.0, "RPBE": 59.4, "HSE06": 66.7}, {"member": "shear on (0 0 1) along [1 1 0]", "r2SCAN": 50.1, "PBEsol": 49.4, "RPBE": 45.0, "HSE06": 52.0}, {"member": "shear on (1 1 0) along [0 0 1]", "r2SCAN": 55.1, "PBEsol": 56.6, "RPBE": 49.2, "HSE06": 58.3}, {"member": "shear on (1 1 0) along [1 -1 0]", "note": "The peak is far out, so a distortion that the path forbids may well set in much earlier.", "r2SCAN": 45.2, "PBEsol": 36.2, "RPBE": 37.4, "HSE06": 45.3}, {"member": "shear on (1 1 1) along [-1 -1 2]", "r2SCAN": 54.5, "PBEsol": 48.1, "RPBE": 47.1, "HSE06": 57.8}, {"member": "shear on (1 1 1) along [1 -1 0]", "r2SCAN": 35.7, "PBEsol": 29.3, "RPBE": 30.6, "HSE06": 35.0}, {"member": "shear on (1 1 1) along [1 1 -2]", "note": "The peak is far out, so a distortion that the path forbids may well set in much earlier.", "r2SCAN": 33.1, "PBEsol": 26.3, "RPBE": 27.9, "HSE06": 31.3}, {"member": "uniaxial strain normal to (1 0 0)", "note": "In r²SCAN the path becomes unstable at about 32.1% strain and 93.5 GPa, which is 98% of its highest stress, by a soft phonon at q = (0, 1, 0). Beyond that the crystal would leave this path. It may fail there, or turn into a less symmetric form that carries more, which wasn't followed.", "r2SCAN": 95.6, "PBEsol": 88.2, "RPBE": 83.3, "HSE06": 103.6}, {"member": "uniaxial strain normal to (1 1 0)", "r2SCAN": 57.4, "PBEsol": 55.7, "RPBE": 51.2, "HSE06": 60.5}, {"member": "uniaxial strain normal to (1 1 1)", "r2SCAN": 47.7, "PBEsol": 47.4, "RPBE": 42.5, "HSE06": 50.5}, {"member": "biaxial tension in (1 0 0)", "r2SCAN": 55.2, "PBEsol": 50.7, "RPBE": 48.7, "HSE06": 58.4}, {"member": "biaxial tension in (1 1 0)", "r2SCAN": 46.5, "PBEsol": 45.4, "RPBE": 41.1, "HSE06": 48.9}, {"member": "biaxial tension in (1 1 1)", "r2SCAN": 47.8, "PBEsol": 46.6, "RPBE": 42.3, "HSE06": 50.0}, {"member": "hydrostatic tension", "r2SCAN": 40.0, "PBEsol": 38.9, "RPBE": 35.3, "HSE06": 41.8}], "agreement": {"margin": 0.2, "all methods": {"on_each_member's_sign": {"agree": 22, "disagree": 0}, "on_each_pair's_order": {"agree": 220, "disagree": 7, "too_close_to_tell": 4}}, "PBEsol against r2SCAN": {"on_each_member's_sign": {"agree": 22, "disagree": 0}, "on_each_pair's_order": {"agree": 220, "disagree": 6, "too_close_to_tell": 5}, "mean_difference": -5.12, "mean_absolute_difference_as_percent_of_the_mean_size": 8.4, "mean_absolute_difference_in_changes_between_members_as_percent_of_their_mean_size": 22.5}, "RPBE against r2SCAN": {"on_each_member's_sign": {"agree": 22, "disagree": 0}, "on_each_pair's_order": {"agree": 229, "disagree": 0, "too_close_to_tell": 2}, "mean_difference": -7.9, "mean_absolute_difference_as_percent_of_the_mean_size": 12.6, "mean_absolute_difference_in_changes_between_members_as_percent_of_their_mean_size": 15.2}, "HSE06 against r2SCAN": {"on_each_member's_sign": {"agree": 22, "disagree": 0}, "on_each_pair's_order": {"agree": 228, "disagree": 1, "too_close_to_tell": 2}, "mean_difference": 2.66, "mean_absolute_difference_as_percent_of_the_mean_size": 4.8, "mean_absolute_difference_in_changes_between_members_as_percent_of_their_mean_size": 8.7}}}, {"quantity": "the strain at the peak, in per cent", "methods_and_checks": [{"for": ["tension along [1 0 0]", "tension along [1 1 0]", "tension along [1 1 1]", "tension along [2 1 0]", "tension along [2 1 1]", "tension along [2 2 1]"], "about": "The ideal strength is the first peak of the true stress against the engineering strain, along a path that keeps the cell's periodicity and the symmetry that the load leaves. It is an upper bound for a crystal with no defects, and real ones usually fail far below it. Each functional followed its own path in VASP 6.6.1 (a patched build), but any value of HSE06's is an estimate from a single point. On the cases calculated so far, the main method missed its check against published measurements, most of them taken from abstracts or at second hand: the limit in tension should be at least the strength of the best whiskers, nanowires and sheets, and was 2.4 times that at the median of 31 axes. But it was over 10% below in 5, mostly fcc metals along [1 1 0], whose measurements are themselves doubtful. Over all, the order was right in 84% of the pairs whose measurements differ by over 30%."}, {"for": ["compression along [1 0 0]", "compression along [1 1 0]", "compression along [1 1 1]", "uniaxial strain normal to (1 0 0)", "uniaxial strain normal to (1 1 0)", "uniaxial strain normal to (1 1 1)", "biaxial tension in (1 0 0)", "biaxial tension in (1 1 0)", "biaxial tension in (1 1 1)", "hydrostatic tension"], "about": "The ideal strength is the first peak of the true stress against the engineering strain, along a path that keeps the cell's periodicity and the symmetry that the load leaves. It is an upper bound for a crystal with no defects, and real ones usually fail far below it. Each functional followed its own path in VASP 6.6.1 (a patched build), but any value of HSE06's is an estimate from a single point. Values of this sort haven't been checked against measurements."}, {"for": ["shear on (0 0 1) along [1 0 0]", "shear on (0 0 1) along [1 1 0]", "shear on (1 1 0) along [0 0 1]", "shear on (1 1 0) along [1 -1 0]", "shear on (1 1 1) along [-1 -1 2]", "shear on (1 1 1) along [1 -1 0]", "shear on (1 1 1) along [1 1 -2]"], "about": "The ideal strength is the first peak of the true stress against the engineering strain, along a path that keeps the cell's periodicity and the symmetry that the load leaves. It is an upper bound for a crystal with no defects, and real ones usually fail far below it. Each functional followed its own path in VASP 6.6.1 (a patched build), but any value of HSE06's is an estimate from a single point. On the cases calculated so far, the main method missed its check against published measurements, most of them taken from abstracts or at second hand: a crystal's lowest limit in shear differed from the stress at an indenter's first pop-in by 38% (1.9 GPa) at the median of 22 crystals, and was the higher in 12, and the order was right in 83% of the pairs whose measurements differ by over 30%."}], "members": [{"member": "tension along [1 0 0]", "r2SCAN": 35.0, "PBEsol": 32.5, "RPBE": 32.5}, {"member": "tension along [1 1 0]", "r2SCAN": 30.0, "PBEsol": 30.0, "RPBE": 30.0}, {"member": "tension along [1 1 1]", "r2SCAN": 15.0, "PBEsol": 15.0, "RPBE": 15.0}, {"member": "tension along [2 1 0]", "r2SCAN": 27.5, "PBEsol": 30.0, "RPBE": 27.5}, {"member": "tension along [2 1 1]", "r2SCAN": 17.5, "PBEsol": 17.5, "RPBE": 16.6}, {"member": "tension along [2 2 1]", "r2SCAN": 17.5, "PBEsol": 17.5, "RPBE": 16.2}, {"member": "compression along [1 0 0]", "note": "In r²SCAN there is no peak. The stress hadn't clearly fallen at a strain of 30.0%, where the path was ended. Its highest was 59.7 GPa. In PBEsol there is no peak. The stress hadn't clearly fallen at a strain of 30.0%, where the path was ended. Its highest was 45.8 GPa. In RPBE there is no peak. The stress hadn't clearly fallen at a strain of 30.0%, where the path was ended. Its highest was 48.3 GPa."}, {"member": "compression along [1 1 0]", "note": "In r²SCAN the path becomes unstable at about 13.7% strain and 97.9 GPa, which is 69% of its highest stress, by a long elastic wave that runs along about (0, 0, 1) in x, y and z and moves the atoms along (0, 1, 0). Beyond that the crystal would leave this path. It may fail there, or turn into a less symmetric form that carries more, which wasn't followed.", "r2SCAN": 20.0, "PBEsol": 20.0, "RPBE": 20.0}, {"member": "compression along [1 1 1]", "r2SCAN": 24.0, "PBEsol": 24.0, "RPBE": 24.0}, {"member": "shear on (0 0 1) along [1 0 0]", "r2SCAN": 35.9, "PBEsol": 35.9, "RPBE": 35.9}, {"member": "shear on (0 0 1) along [1 1 0]", "r2SCAN": 28.0, "PBEsol": 29.8, "RPBE": 26.7}, {"member": "shear on (1 1 0) along [0 0 1]", "r2SCAN": 26.2, "PBEsol": 28.0, "RPBE": 26.2}, {"member": "shear on (1 1 0) along [1 -1 0]", "note": "The peak is far out, so a distortion that the path forbids may well set in much earlier.", "r2SCAN": 49.0, "PBEsol": 49.0, "RPBE": 49.0}, {"member": "shear on (1 1 1) along [-1 -1 2]", "r2SCAN": 30.4, "PBEsol": 29.8, "RPBE": 29.5}, {"member": "shear on (1 1 1) along [1 -1 0]", "r2SCAN": 35.0, "PBEsol": 35.0, "RPBE": 35.0}, {"member": "shear on (1 1 1) along [1 1 -2]", "note": "The peak is far out, so a distortion that the path forbids may well set in much earlier.", "r2SCAN": 45.5, "PBEsol": 42.0, "RPBE": 45.5}, {"member": "uniaxial strain normal to (1 0 0)", "note": "In r²SCAN the path becomes unstable at about 32.1% strain and 93.5 GPa, which is 98% of its highest stress, by a soft phonon at q = (0, 1, 0). Beyond that the crystal would leave this path. It may fail there, or turn into a less symmetric form that carries more, which wasn't followed.", "r2SCAN": 36.0, "PBEsol": 36.0, "RPBE": 33.0}, {"member": "uniaxial strain normal to (1 1 0)", "r2SCAN": 27.0, "PBEsol": 27.0, "RPBE": 24.0}, {"member": "uniaxial strain normal to (1 1 1)", "r2SCAN": 15.0, "PBEsol": 15.0, "RPBE": 15.0}, {"member": "biaxial tension in (1 0 0)", "r2SCAN": 28.0, "PBEsol": 26.0, "RPBE": 28.0}, {"member": "biaxial tension in (1 1 0)", "r2SCAN": 18.0, "PBEsol": 18.0, "RPBE": 16.0}, {"member": "biaxial tension in (1 1 1)", "r2SCAN": 20.0, "PBEsol": 20.0, "RPBE": 20.0}, {"member": "hydrostatic tension", "r2SCAN": 16.0, "PBEsol": 16.0, "RPBE": 16.0}], "agreement": {"margin": 2.0, "all methods": {"on_each_member's_sign": {"agree": 22, "disagree": 0}, "on_each_pair's_order": {"agree": 186, "disagree": 0, "too_close_to_tell": 45}}, "PBEsol against r2SCAN": {"on_each_member's_sign": {"agree": 22, "disagree": 0}, "on_each_pair's_order": {"agree": 194, "disagree": 0, "too_close_to_tell": 37}, "mean_difference": -0.114, "mean_absolute_difference_as_percent_of_the_mean_size": 2.5, "mean_absolute_difference_in_changes_between_members_as_percent_of_their_mean_size": 11.2}, "RPBE against r2SCAN": {"on_each_member's_sign": {"agree": 22, "disagree": 0}, "on_each_pair's_order": {"agree": 191, "disagree": 0, "too_close_to_tell": 40}, "mean_difference": -0.677, "mean_absolute_difference_as_percent_of_the_mean_size": 2.5, "mean_absolute_difference_in_changes_between_members_as_percent_of_their_mean_size": 9.5}}}]}